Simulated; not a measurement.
{"property": "segregation of a dopant, solute or vacancy to a planar fault", "host": "Nb", "host_structure": "bcc", "fault": "coherent twin boundary on (1 1 2)", "guest": "Si on a site of Nb", "series": ["Guests on sites of Nb at the coherent twin boundary on (1 1 2) in bcc Nb"], "definition": "A segregation energy is that of the cell with the guest at a site, less that with it at the reference, 8.8 Å from the fault's middle. A negative one means that the fault binds the guest. The crystal is mirrored across the boundary. As the clean fault relaxed, its two sides moved 0.5 Å sideways from the ideal structure's.", "method": "r²SCAN, with plane waves and PAW, in a fixed periodic cell of 156 sites, in which the faults lie 18 Å apart and the guest 9.3 Å from its images. The learned potential PET-MAD, which knows no charge, relaxed 15 starts, with the guest or its neighbours pushed off each site. r²SCAN relaxed every atom, from each ideal site, keeping each start's symmetry, with each grain's centre held sideways. The plane waves faded out smoothly about a cutoff of 330 eV, with Gaussian smearing of 0.2 eV, and energies are taken to zero width. It was relaxed on 4×4×1 k-points, and its energy is on 7×6×2 (generalised). The DFT code's search for lower electronic states ran on each final structure, on the coarser mesh, and included magnetic ones. PBEsol and RPBE repeated the main sites as single points on r²SCAN's structures, at 300 and 300 eV. The structures were scaled by 0.991 for PBEsol and 1.008 for RPBE, which brings the pure host to that functional's own volume. There is no spin–orbit coupling, and no vibration or temperature. Neighbours are listed out to 3.49 Å, or to 1.22 times the nearest one's distance if that is more.", "known_errors": "These segregation energies haven't been checked against measurements. Wider or longer cells, or denser k-meshes, moved the energies of ten substitutional solutes in nonmagnetic elemental metals by 0.005 eV (5%) on average, and at most by 0.02. Larger cells weren't tried in compounds. A search with three times the starts and no symmetry changed one of 13 cases drawn at random, none of them an interstitial, by over 0.01 eV. That was Ni in TiN, by 0.06, which can leave its site in several directions. A metal's expansion is an estimate, corrected by the finer mesh's stress and a guessed stiffness, and can differ by 0.05 Å from its relaxed structure's.", "doubts": ["Some of these results are doubtful; see the notes after them."], "segregation_energy_on_the_site_nearest_the_fault's_middle_eV": {"r2SCAN": -0.152, "PBEsol": -0.129, "RPBE": -0.145}, "agreement": "The methods agree on the sign. They span 0.023, or 16% of their mean size.", "sites": [{"height_ang": -0.68, "segregation_energy_eV": {"r2SCAN": -0.152, "PBEsol": -0.129, "RPBE": -0.145}, "r2SCAN": {"without_the_guest": {"neighbours_ang": "1 Nb at 2.805, 2 Nb at 2.842, 2 Nb at 2.861, 1 Nb at 2.908, 4 Nb at 3.060, 1 Nb at 3.242, 2 Nb at 3.380", "bader_charge_e": 0.01}, "neighbours_ang": "1 Nb at 2.780, 2 Nb at 2.790, 2 Nb at 2.796, 1 Nb at 2.836, 2 Nb at 2.984, 2 Nb at 3.062, 1 Nb at 3.118, 2 Nb at 3.311", "move_off_the_site_ang": 0.12, "bader_charge_e": -1.18, "segregation_on_the_coarser_mesh_eV": -0.128}}, {"height_ang": -2.06, "segregation_energy_eV": {"r2SCAN": -0.076, "PBEsol": -0.03, "RPBE": -0.083}, "r2SCAN": {"without_the_guest": {"neighbours_ang": "1 Nb at 2.805, 1 Nb at 2.829, 4 Nb at 2.844, 2 Nb at 2.861, 1 Nb at 3.287, 2 Nb at 3.299, 2 Nb at 3.380", "bader_charge_e": -0.03}, "neighbours_ang": "1 Nb at 2.736, 2 Nb at 2.781, 2 Nb at 2.797, 1 Nb at 2.830, 2 Nb at 2.889, 1 Nb at 2.998, 2 Nb at 3.209, 2 Nb at 3.399", "move_off_the_site_ang": 0.21, "bader_charge_e": -1.23, "segregation_on_the_coarser_mesh_eV": -0.068}}, {"height_ang": -3.38, "segregation_energy_eV": {"r2SCAN": 0.088}, "r2SCAN": {"without_the_guest": {"neighbours_ang": "2 Nb at 2.846, 1 Nb at 2.851, 2 Nb at 2.861, 2 Nb at 2.866, 1 Nb at 2.908, 1 Nb at 3.242, 2 Nb at 3.289, 2 Nb at 3.299, 1 Nb at 3.320", "bader_charge_e": 0.02}, "neighbours_ang": "2 Nb at 2.818, 1 Nb at 2.824, 1 Nb at 2.851, 3 Nb at 2.856, 1 Nb at 2.861, 1 Nb at 3.149, 2 Nb at 3.188, 2 Nb at 3.281, 1 Nb at 3.298", "move_off_the_site_ang": 0.06, "bader_charge_e": -1.18, "segregation_on_the_coarser_mesh_eV": 0.106}}, {"height_ang": -7.44, "segregation_energy_eV": {"r2SCAN": -0.04}, "r2SCAN": {"without_the_guest": {"neighbours_ang": "5 Nb at 2.859, 3 Nb at 2.866, 1 Nb at 3.295, 4 Nb at 3.304, 1 Nb at 3.319", "bader_charge_e": 0.0}, "neighbours_ang": "2 Nb at 2.827, 3 Nb at 2.839, 2 Nb at 2.845, 1 Nb at 2.852, 3 Nb at 3.234, 2 Nb at 3.259, 1 Nb at 3.267", "move_off_the_site_ang": 0.01, "bader_charge_e": -1.19, "segregation_on_the_coarser_mesh_eV": -0.057}}, {"height_ang": -8.78, "role": "the reference", "stands_at_eV": 0.0, "r2SCAN": {"without_the_guest": {"neighbours_ang": "8 Nb at 2.861, 6 Nb at 3.305", "bader_charge_e": 0.0}, "neighbours_ang": "2 Nb at 2.826, 4 Nb at 2.839, 2 Nb at 2.846, 2 Nb at 3.241, 4 Nb at 3.249", "move_off_the_site_ang": 0.0, "bader_charge_e": -1.19}}], "relaxation_volume_at_the_reference_from_the_cell's_pressure_r2SCAN_ang3": -5.9, "clean_fault_r2SCAN": {"energy_mJ_per_m2": 239, "expansion_along_the_normal_ang": 0.03, "volume_for_each_site_ang3": 18.06}, "perfect_crystal_r2SCAN": {"space_group": "Im-3m (229)", "unstrained_cell_to_which_the_indices_refer": {"a_ang": 3.304, "b_ang": 3.304, "c_ang": 3.304, "alpha": 90.0, "beta": 90.0, "gamma": 90.0}, "bulk_modulus_at_fixed_shape_and_sites_GPa": 174}, "structures_r2SCAN": {"about": "The atoms are those nearest the guest, in Å from it, with z along the fault's normal.", "cell_ang": [[0.0, -9.344, 0.0], [8.583, 4.672, 0.0], [0.0, 0.0, 35.13]], "at_a_height_of_-0.68_ang": ["Si 0.000 0.000 0.000", "Nb -0.456 0.000 2.742", "Nb -2.787 0.000 0.100", "Nb -1.033 0.000 -2.592", "Nb 0.888 -2.322 -1.279", "Nb 0.888 2.322 -1.279", "Nb 2.833 0.000 0.131", "Nb -1.335 2.267 1.409", "Nb -1.335 -2.267 1.409", "Nb 1.507 -2.256 1.419", "Nb 1.507 2.256 1.419", "Nb 1.812 0.000 -2.537", "Nb -1.956 2.344 -1.281", "Nb -1.956 -2.344 -1.281", "Nb 2.453 0.000 2.904", "Nb -3.375 0.000 2.823", "Nb -0.037 -2.341 -3.947", "Nb -0.037 2.341 -3.947", "Nb 3.761 -2.334 -1.252", "Nb 3.761 2.334 -1.252", "Nb -3.866 0.000 -2.608", "Nb 0.070 4.672 0.077", "Nb 0.444 -2.300 4.129", "Nb 0.444 2.300 4.129", "Nb -4.206 2.334 1.449", "Nb -4.206 -2.334 1.449"], "at_the_reference": ["Si 0.000 0.000 0.000", "Nb 0.938 0.000 2.666", "Nb -0.938 0.000 -2.666", "Nb 0.948 -2.320 -1.334", "Nb -0.948 2.320 1.334", "Nb 0.948 2.320 -1.334", "Nb -0.948 -2.320 1.334", "Nb 2.846 0.000 0.001", "Nb -2.846 0.000 -0.001", "Nb 1.882 0.000 -2.638", "Nb -1.882 0.000 2.638", "Nb 1.875 -2.304 1.316", "Nb -1.875 2.304 -1.316", "Nb 1.875 2.304 1.316", "Nb -1.875 -2.304 -1.316", "Nb -0.004 -2.333 4.035", "Nb 0.004 -2.333 -4.035", "Nb -0.004 2.333 4.035", "Nb 0.004 2.333 -4.035", "Nb 3.808 0.000 2.688", "Nb -3.808 0.000 -2.688", "Nb 0.000 4.672 0.000", "Nb -3.830 2.345 1.330", "Nb 3.830 -2.345 -1.330", "Nb -3.830 -2.345 1.330", "Nb 3.830 2.345 -1.330"]}, "notes_on_the_results": {"doubts": ["The two farthest sites differ by 0.040 eV, or 26% of the largest energy near the fault, so the reference is that uncertain."]}, "run_times": ["r²SCAN relaxation of the perfect crystal, in the DFT code (1 atoms): 10 s on 8 vCPUs (AMD EPYC).", "a search of a boundary's structures on the learned potential PET-MAD (26 atoms): 52 s on 16 vCPUs (AMD EPYC).", "r²SCAN relaxation of a fault, with single points of it and of the perfect crystal, in the DFT code (26 atoms): 2,596 s on 16 vCPUs (Intel Xeon).", "a search of a guest's sites and forms on the learned potential PET-MAD (156 atoms): 38 s on 16 vCPUs (AMD EPYC).", "r²SCAN runs of the wide cell without a guest, in the DFT code, 2 runs (156 atoms): 302 to 1,792 s each on 16 vCPUs (AMD EPYC 9755).", "r²SCAN relaxation and single point of a guest at one site, in the DFT code, 4 runs (156 atoms): 958 to 3,967 s each on 32 vCPUs (AMD EPYC, AMD EPYC 9755, Intel Xeon).", "r²SCAN relaxation and single point of a guest at one site, in the DFT code (156 atoms): 57 s on one H100.", "PBEsol search for the perfect crystal's volume, in the DFT code (1 atoms): 4 s on 8 vCPUs (AMD EPYC).", "PBEsol single points on r²SCAN's structures, in the DFT code, 3 runs (156 atoms): 944 to 1,327 s each on 16 vCPUs (AMD EPYC, Intel Xeon).", "RPBE search for the perfect crystal's volume, in the DFT code (1 atoms): 4 s on 8 vCPUs (AMD EPYC).", "RPBE single points on r²SCAN's structures, in the DFT code, 3 runs (156 atoms): 933 to 2,603 s each on 16 vCPUs (Intel Xeon)."]}